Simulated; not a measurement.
{"formula": "TlPaSe3", "space_group": "R-3", "property": "effective masses", "method": {"name": "r²SCAN+rVV10 without spin–orbit coupling or phonons, as the bare bands' conductivity masses, averaged over each edge's carriers at 300 K", "program": "The DFT code and BoltzTraP2 26.3.1"}, "notes": ["A carrier's mass is the harmonic mean over directions.", "The distance to the next band is the least at one k-point, among the states within 0.1 eV of the edge.", "A density-of-states mass gives the effective density of states at 300 K, and can lie under the conductivity mass where a band isn't parabolic.", "In reality an actinide's 5f bands are much changed by spin–orbit coupling and by correlation, which are left out, so the figures for any edge that is made of them are only a rough guide.", "Coordinates of k are in the reciprocal axes of the conventional cell.", "The remaining notes are on the crystal's structure and ground state.", "Few compounds of Pa have been made, so a missing competing phase is likelier than usual.", "Without spin–orbit coupling, a narrow gap in r²SCAN+rVV10 of a compound of Sb, Te, Hg or Tl can be too wide as well as too narrow.", "With spin–orbit coupling a gap in r²SCAN+rVV10 is usually too narrow, so it needn't be nearer the real one than the gap without."], "caution": "Some of these results are doubtful; see the notes after them.", "values": {"electron_mass_mₑ": 22, "electron_masses_by_direction_mₑ": {"in the ab plane": 21, "along c": 25}, "electron_density_of_states_mass_mₑ": 15, "effective_density_of_conduction_states_at_300_K_per_cm3": 1.4e+21, "conduction_bottom_at": "zone-boundary point k = (0, 0, 1.5)", "distance_to_the_next_conduction_band_eV": 0.01, "hole_mass_mₑ": 0.7, "hole_masses_by_direction_mₑ": {"in the ab plane": 0.56, "along c": 1.4}, "hole_density_of_states_mass_mₑ": 0.74, "effective_density_of_valence_states_at_300_K_per_cm3": 1.6e+19, "valence_top_at": "zone-boundary point k = (0, 0, 1.5)", "distance_to_the_next_valence_band_eV": 0.62}, "structure": {"cell": {"a": 7.354, "c": 20.799}, "sites": [["Tl", "6c", 0, 0, 0.133], ["Pa", "6c", 0, 0, 0.336], ["Se", "18f", 0.0045, 0.403, 0.9217]], "relaxed_in": "r²SCAN+rVV10", "starting_structure": "a guess, made by putting other elements into another crystal's structure, and relaxing or resizing it with learned potentials"}, "ground_state": {"method": "r²SCAN+rVV10", "program": "dft", "energy_above_hull_meV_per_atom": 12, "magnetic_order": "none"}, "notes_on_the_results": {"notes": ["HSE06 puts the conduction bottom at Γ, so the electrons' masses may differ from these."], "on_the_method": {"known_error": "We have no test on bands as narrow as its electrons', whose masses depend strongly on the functional, and whose real carriers often hop as small polarons."}}, "run_times": {"this_property": ["r²SCAN+rVV10 single point with band energies, 5 runs (10 atoms, 81 k-points): from 7 s (bands at 94 k-points) to 26 s (bands at 320 k-points) on 16 vCPUs, summing to 83 s.", "r²SCAN+rVV10 single point with band energies (10 atoms, 81 k-points, bands at 1 k-point): 14 s on 4 vCPUs (Intel Xeon).", "BoltzTraP2, band interpolation and Boltzmann transport (10 atoms, 11 bands, 203 irreducible k-points): 5 s on 4 vCPUs (AMD EPYC).", "Together these used 23 vCPU-minutes."]}}